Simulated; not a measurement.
{"series": "Guests in CoSi, between the sites", "what_changes": "the guest", "about": "These values are gathered from the members' own records, and the series may have further members that aren't given here. A pair of members is compared in the methods that have both. The methods disagree on it if two put it in opposite orders, each by more than any stated margin, and it's otherwise too close to tell if one is within that margin. Signs are counted likewise. A percentage is null where the mean size is within the margin. Agreement between methods doesn't show that they're right.", "quantities": [{"quantity": "the solution energy from the guest's element, in eV", "methods_and_checks": ["The other methods are single points. These solution energies haven't been checked against measurements."], "members": [{"member": "Li"}, {"member": "Be"}, {"member": "Na"}, {"member": "Mg"}, {"member": "Al"}, {"member": "Ti"}, {"member": "V"}, {"member": "Mn"}, {"member": "Fe"}, {"member": "Ni"}, {"member": "Cu"}, {"member": "Zn"}, {"member": "Ga"}, {"member": "Ge"}, {"member": "Nb"}, {"member": "Mo"}, {"member": "Ru"}, {"member": "Rh"}, {"member": "Pd"}, {"member": "Ag"}, {"member": "Cd"}, {"member": "In"}, {"member": "Sn"}, {"member": "Sb"}, {"member": "Ta"}, {"member": "W"}, {"member": "Re"}, {"member": "Os"}, {"member": "Ir"}, {"member": "Pt"}, {"member": "Au"}]}, {"quantity": "the migration barrier as an interstitial, along the easiest direction, in eV", "methods_and_checks": ["The other methods are single points. Interstitials' barriers in compounds haven't been checked against measurements."], "members": [{"member": "Li"}, {"member": "Be"}, {"member": "Na"}, {"member": "Mg"}, {"member": "Al"}, {"member": "Ti"}, {"member": "V"}, {"member": "Mn"}, {"member": "Fe"}, {"member": "Ni"}, {"member": "Cu"}, {"member": "Zn"}, {"member": "Ga"}, {"member": "Ge"}, {"member": "Nb"}, {"member": "Mo"}, {"member": "Ru"}, {"member": "Rh"}, {"member": "Pd"}, {"member": "Ag"}, {"member": "Cd"}, {"member": "In"}, {"member": "Sn"}, {"member": "Sb"}, {"member": "Ta"}, {"member": "W"}, {"member": "Re"}, {"member": "Os"}, {"member": "Ir"}, {"member": "Pt"}, {"member": "Au"}]}]}